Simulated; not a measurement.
{"series": "The size of Tc on a site of Al in crystals with a gap, at the charge +1", "what_changes": "the host", "about": "These values are gathered from the members' own records, and the series may have further members that aren't given here. A pair of members is compared in the methods that have both. The methods disagree on it if two put it in opposite orders, each by more than any stated margin, and it's otherwise too close to tell if one is within that margin. Signs are counted likewise. A percentage is null where the mean size is within the margin. Agreement between methods doesn't show that they're right.", "quantities": [{"quantity": "the relaxation volume with the Fermi level tied to the conduction band's edge, in Å³", "methods_and_checks": ["Plane-wave PAW DFT, from supercells' stresses, with each method on its own lattice. Against measurements, and as a share of their mean size, HSE06 missed the volumes of 12 dopants in Si, Ge, GaAs and diamond by 20% on average, the pressure shifts of 16 levels in Si, Ge, GaAs and InP by 19%, and the traceless dipoles of 6 defects in Si and diamond by 26%, with every clear sign right. Most of those levels' shifts are largely the band's own. No other host was checked, and so no oxide or nitride."], "members": [{"member": "wurtzite AlN", "HSE06": 10.8, "DD-r²SCAN": 10.9, "r²SCAN": 10.9}, {"member": "α-Al2O3", "HSE06": 15.2, "DD-r²SCAN": 15.1, "r²SCAN": 15.3}], "agreement": {"margin": 0.7, "all methods": {"on_each_member's_sign": {"agree": 2, "disagree": 0}, "on_each_pair's_order": {"agree": 1, "disagree": 0}}, "DD-r²SCAN against HSE06": {"on_each_member's_sign": {"agree": 2, "disagree": 0}, "on_each_pair's_order": {"agree": 1, "disagree": 0}, "mean_difference": 0.0, "mean_absolute_difference_as_percent_of_the_mean_size": 0.8, "mean_absolute_difference_in_changes_between_members_as_percent_of_their_mean_size": 4.5}, "r²SCAN against HSE06": {"on_each_member's_sign": {"agree": 2, "disagree": 0}, "on_each_pair's_order": {"agree": 1, "disagree": 0}, "mean_difference": 0.1, "mean_absolute_difference_as_percent_of_the_mean_size": 0.8, "mean_absolute_difference_in_changes_between_members_as_percent_of_their_mean_size": 0.0}}}]}